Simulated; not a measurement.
{"material": "P4/mcc NbTe₄(110) on I-42d CuAlTe₂(103)", "family": "metals on semiconductors and insulators", "design": {"substrate": "CuAlTe2", "film": "NbTe4", "fit": 1}, "method": "One abrupt interface between two stoichiometric slabs in vacuum, at 0 K, with the film strained to the substrate. Indices are on the axes of each space group's standard setting. Each crystal was relaxed beforehand in r²SCAN+rVV10 in VASP. The learned potential PET-MAD ranked its faces and endings, and with D3 chose the arrangement, and but for magnetic metals and some other magnets set the film's thinning and inner displacements and each slab's far face, which DFT holds as they are. r²SCAN+rVV10 in our DFT code (PAW, 480 eV, dipole correction) relaxed up to 6 Å on each side of the interface, and the same atoms of each slab alone, for up to three pairs of endings. The values are those of the pair with the highest work of separation less the cost of its two cuts, which is the potential's less what the bare slabs gain in DFT. Band edges are those of the unstrained bulk crystals in HSE06, plus any spin–orbit shift from r²SCAN in VASP, lined up by the atoms' potentials in each slab's middle, and followed to the interface along any field there.", "check_against_measurements": {"summary": "The barriers were compared with published measurements on 249 pairs, whatever face was measured and with a pair's two barriers related by its measured gap, and were 0.45 eV off for electrons and 0.53 for holes (root mean square), with the largest misses on wide gaps. Their differences between two substrates under one metal beat predicting none, though for electrons only narrowly without the gaps of over 5 eV, but those between two metals on one substrate didn't: they were 0.44 eV off against 0.38, though 70% of those measured at 0.2 eV or more had the right sign. The works were compared with those of 62 pairs, mostly from liquid drops on ceramics or glass and then raised by 28% (the median by which the solid metals' calculated surface energies exceed their liquids' measured surface tensions), and were 0.76 J/m² too high on average, most of all on nitrides, SiC and diamond, and their differences were worse than predicting none (1.04 against 0.54 J/m²). The dipole is unchecked. Where two metals' barriers were calculated to differ by 0.65 eV or more, the measured difference was typically a third of that, so a ranking of metals is the calculation's, and may not hold in real contacts. The 25 electron barriers that were calculated at 0.6 eV or less, with 1.5 eV or more for holes, were 0.5 eV too low on average. About a fifth of the library was added after this comparison: most of its magnets, ordered alloys and semimetals, every crystal of over 24 atoms, and those with Pr, Nd or a noble gas. Eleven electron barriers with those metals, seven of them Cr's, were then 0.77 eV off, or 0.43 without Cr on BN, which was 2.2 eV too low. Three more were stopped unfinished.", "properties": {"electron barrier": {"bar": "missed, with an error in a change of substrate of 0.63 eV, against a bar of 0.40 and 1.31 for predicting no change", "least_change_taken_as_resolved": "0.65 eV"}, "hole barrier": {"bar": "missed, with an error in a change of substrate of 0.80 eV, against a bar of 0.40 and 1.71 for predicting no change", "least_change_taken_as_resolved": "0.8 eV"}}, "failed": {"a barrier's change between two metals on one substrate": "an error of 0.44 eV, against a bar of 0.40 and 0.38 for predicting no change", "work of separation": "an error in a change of 1.04 J/m², against a bar of 0.45 and 0.54 for predicting no change"}}, "known_limit": "Against measurements of liquid metals on crystals with a gap, this method's works of separation did worse than predicting no change. They are those of ideal, clean faces, and can be many times the measured ones, above all on diamond, SiC and nitrides. Our DFT code often warns that a k-mesh, which is shifted off Γ, lacks the crystal's symmetry. For 107 bulk crystals with that warning, the HSE06 gaps were within 0.1 eV of VASP's. Its effect on the slabs is untested.", "warnings": ["Nothing tests how far the two crystals would react in time, or whether this interface could be grown. Other faces, endings or oxygen contents can give very different values."], "caution": "Some of these results are doubtful; see the notes after them.", "substrate": {"formula": "CuAlTe2", "space_group": "I-42d", "lattice_lengths_A": [6.017, 6.017, 11.96], "face": "(103)", "cells_in_the_ending": 1, "outer_planes_before_relaxing": "Te, Al at 0.4 Å, Te at 0.8 Å, Al at 1.2 Å", "on_the_relaxed_bare_face": "each element's outermost atom lies at a depth of 0.0 Å for Te, 1.3 Å for Al and 2.2 Å for Cu", "hse06_gap_eV": 2.11, "r2scan_rvv10_gap_without_spin_orbit_coupling_eV": 1.69, "spin_orbit_coupling_included": true, "bare_ionisation_energy_eV": 5.67, "bare_electron_affinity_eV": 3.55}, "film": {"formula": "NbTe4", "space_group": "P4/mcc", "lattice_lengths_A": [6.55, 6.55, 6.895], "face": "(110)", "cells_in_the_ending": 1, "outer_planes_before_relaxing": "Te₂, Te₂ at 1.3 Å, Nb₂ at 2.2 Å", "on_the_relaxed_bare_face": "each element's outermost atom lies at a depth of 0.0 Å for Te and 2.4 Å for Nb", "note": "The lattice lengths are the unstrained crystal's, and the bare levels the strained film's.", "bare_work_function_eV": 4.33}, "fit": "2 cells of NbTe₄(110) on 2 of CuAlTe₂(103), with [1-1-1] along [3-1-1], in 130.3 Å² and 156 atoms; the film is strained by +4.8% and −2.7% in the plane and −0.2% along its normal", "values": {"electron_barrier_eV": 1.61, "hole_barrier_eV": 0.5, "work_of_separation_J_per_m2": 0.41, "shortest_distance_across_A": 2.62, "interface_dipole_eV": -0.83}, "standard_errors": {}, "definitions": {"electron_barrier_eV": "The substrate's conduction edge less the Fermi level.", "hole_barrier_eV": "The Fermi level less the substrate's valence edge.", "work_of_separation_J_per_m2": "The energy to part the interface into two relaxed slabs, with the film still strained.", "shortest_distance_across_A": "The shortest distance between an atom of the substrate and one of the film.", "interface_dipole_eV": "How far joining raises the film's levels against the substrate's, from where a common vacuum level puts them."}, "search": ["the learned potential PET-MAD, with D3's dispersion, relaxed 32 placings of 2 pairs of endings, and has a work of separation of 0.38 J/m² for this one", "CuAlTe₂ ends, before relaxing and in one cell of its face, in Te, Al at 0.4 Å, Te at 0.8 Å, Al at 1.2 Å", "NbTe₄ ends, before relaxing and in one cell of its face, in Te₂, Te₂ at 1.3 Å, Nb₂ at 2.2 Å"], "other_endings": ["in the same DFT with CuAlTe₂ ending in Cu, Te at 0.4 Å, Cu at 0.8 Å, Te at 1.3 Å, which ranks 0.13 J/m² behind: electron barrier 1.65 eV, hole barrier 0.46 eV, dipole −0.89 eV and work of separation 0.28 J/m², with a bare ionisation energy of 5.69 eV for CuAlTe₂ and Te–Cu nearest across (its joined cell's furthest atom, of Cu, moved 1.02 Å; less sure, for a rearranged bare slab)"], "bonding": "shortest distance across 2.62 Å (Te–Al, the film's atom first); contacts within 1.17 times their covalent radii and 0.7 Å of both atoms' shortest: Te–Al 2.3 per nm² at 2.62–2.69 Å, Te–Te 1.5 per nm² at 2.89–2.90 Å", "structure": {"cell_A": [[3.009, 10.827, 0.0], [-12.035, 0.0, 0.0], [0.0, 0.0, 48.0]], "symbols": "Cu Te Cu Te Al Te Al Te Cu Te Cu Te Al Te Al Te Cu Te Cu Te Al Te Al Te Cu Te Cu Te Al Te Al Te Cu Te Cu Te Al Te Al Te Cu Te Cu Te Al Te Al Te Cu Te Cu Te Al Te Al Te Cu Te Cu Te Al Te Al Te Cu Te Cu Te Al Te Al Te Cu Te Cu Te Al Te Al Te Cu Te Cu Te Al Te Al Te Cu Te Cu Te Al Te Al Te Te Te Te Te Nb Nb Te Te Te Te Te Te Te Te Nb Nb Te Te Te Te Te Te Te Te Nb Nb Te Te Te Te Te Te Te Te Nb Nb Te Te Te Te Te Te Te Te Nb Nb Te Te Te Te Te Te Te Te Nb Nb Te Te Te Te", "substrate_atoms": 96, "positions_from_the_learned_potential_A": [[-3.12, 10.01, 8.99], [-4.62, 9.54, 6.95], [-3.49, 7.64, 8.21], [-4.57, 5.44, 7.54], [-3.69, 3.64, 9.04], [-4.54, 1.23, 8.45], [-5.97, 10.0, 9.05], [-7.4, 7.78, 9.62], [-5.66, 5.5, 9.83], [-1.46, 3.65, 10.42], [-5.9, 1.48, 10.64], [-4.52, 10.38, 11.28], [-2.98, 8.25, 11.63], [-4.57, 6.18, 12.07], [-3.01, 4.1, 12.48], [-4.51, 1.97, 12.87], [-6.02, 10.77, 13.31], [-7.47, 8.69, 13.73], [-6.02, 6.61, 14.14], [-1.5, 4.57, 14.59], [-6.02, 2.45, 14.98], [-1.56, 0.37, 15.39], [-3.01, 9.11, 15.81], [-4.51, 6.99, 16.19], [-3.01, 4.95, 16.64], [-4.46, 2.87, 17.05], [-3.01, 0.8, 17.47], [-7.52, 9.59, 17.91], [-6.02, 7.46, 18.3], [-1.56, 5.38, 18.71], [-6.02, 3.3, 19.13], [-1.5, 1.18, 19.52], [-3.01, 9.97, 19.96], [-4.46, 7.89, 20.38], [-3.0, 5.82, 20.81], [-4.48, 3.76, 21.21], [-2.98, 1.65, 21.64], [-7.59, 10.41, 22.06], [-5.95, 8.39, 22.46], [-7.32, 6.15, 22.74], [-5.88, 4.09, 23.33], [-1.54, 2.13, 23.75], [-5.95, 0.03, 24.17], [-4.39, 8.76, 24.48], [-2.96, 6.61, 25.06], [-4.69, 4.67, 25.52], [-3.16, 2.58, 25.89], [-4.36, 0.28, 26.14], [-9.14, 10.01, 8.99], [1.4, 9.54, 6.95], [-9.51, 7.64, 8.21], [1.44, 5.44, 7.54], [-9.71, 3.64, 9.04], [-10.56, 1.23, 8.45], [0.04, 10.0, 9.05], [-1.38, 7.78, 9.62], [0.36, 5.5, 9.83], [-7.48, 3.65, 10.42], [0.11, 1.48, 10.64], [1.5, 10.38, 11.28], [-9.0, 8.25, 11.63], [1.45, 6.18, 12.07], [-9.03, 4.1, 12.48], [-10.53, 1.97, 12.87], [0.0, 10.77, 13.31], [-1.45, 8.69, 13.73], [0.0, 6.61, 14.14], [-7.52, 4.57, 14.59], [0.0, 2.45, 14.98], [-7.58, 0.37, 15.39], [-9.03, 9.11, 15.81], [1.5, 6.99, 16.19], [-9.03, 4.95, 16.64], [-10.48, 2.87, 17.05], [-9.03, 0.8, 17.47], [-1.5, 9.59, 17.91], [0.0, 7.46, 18.3], [-7.58, 5.38, 18.71], [0.0, 3.3, 19.13], [-7.52, 1.18, 19.52], [-9.03, 9.97, 19.96], [1.56, 7.89, 20.38], [-9.04, 5.81, 20.86], [-10.54, 3.75, 21.25], [-9.01, 1.65, 21.62], [-1.55, 10.41, 22.03], [-0.05, 8.29, 22.45], [-1.52, 6.15, 22.87], [0.04, 4.16, 23.36], [-7.44, 2.07, 23.66], [2.76, 10.76, 24.02], [1.39, 8.66, 24.59], [-9.41, 6.46, 24.15], [-10.53, 4.57, 25.48], [-9.22, 2.26, 25.57], [-10.53, 0.06, 25.88], [-1.91, 6.26, 41.05], [-3.26, 9.73, 41.05], [-7.47, 2.47, 40.06], [-0.7, 2.69, 40.06], [-2.58, 8.0, 38.84], [-4.84, 10.7, 38.82], [-3.18, 5.26, 38.15], [-1.99, 10.73, 38.16], [-8.31, 1.75, 36.67], [0.13, 3.42, 36.67], [-5.93, 3.4, 36.58], [-2.25, 1.77, 36.59], [-3.53, 5.27, 35.25], [-1.64, 10.73, 35.25], [1.18, 10.7, 34.41], [-4.09, 2.58, 34.39], [-6.91, 2.61, 33.55], [-1.27, 2.56, 33.56], [-4.5, 4.56, 32.31], [-3.52, 0.81, 32.25], [-2.21, 6.34, 31.82], [-3.1, 9.97, 31.76], [-7.11, 2.72, 30.7], [-0.9, 2.76, 30.31], [-2.99, 8.11, 29.56], [-4.89, 10.82, 29.69], [-3.93, 5.37, 28.92], [-2.12, 10.81, 28.92], [-7.85, 2.29, 27.79], [-1.12, 3.18, 27.45], [-9.43, 0.85, 41.05], [-10.78, 4.32, 41.05], [0.05, 7.89, 40.06], [-5.21, 8.1, 40.06], [-10.1, 2.58, 38.84], [-0.33, 5.29, 38.82], [-7.69, 10.67, 38.15], [-9.51, 5.32, 38.16], [-0.79, 7.16, 36.67], [-4.38, 8.83, 36.67], [1.59, 8.81, 36.58], [-6.76, 7.18, 36.59], [-8.04, 10.68, 35.25], [-9.16, 5.31, 35.25], [-6.34, 5.29, 34.41], [-8.6, 8.0, 34.39], [0.61, 8.02, 33.55], [-5.78, 7.98, 33.56], [-9.2, 9.78, 32.22], [-8.02, 6.16, 32.25], [-9.68, 0.66, 31.97], [-10.43, 4.62, 31.73], [-0.22, 7.91, 30.18], [-5.72, 8.17, 30.43], [-9.81, 2.46, 29.9], [-1.31, 5.49, 29.28], [-10.72, 0.13, 28.75], [-10.37, 5.09, 28.94], [-1.4, 7.35, 27.1], [-5.07, 8.72, 27.74]], "relaxed_positions_A": [[-3.12, 10.01, 8.99], [-4.62, 9.54, 6.95], [-3.49, 7.64, 8.21], [-4.57, 5.44, 7.54], [-3.69, 3.64, 9.04], [-4.54, 1.23, 8.45], [-5.97, 10.0, 9.05], [-7.4, 7.78, 9.62], [-5.66, 5.5, 9.83], [-1.46, 3.65, 10.42], [-5.9, 1.48, 10.64], [-4.52, 10.38, 11.28], [-2.98, 8.25, 11.63], [-4.57, 6.18, 12.07], [-3.01, 4.1, 12.48], [-4.51, 1.97, 12.87], [-6.02, 10.77, 13.31], [-7.47, 8.69, 13.73], [-6.02, 6.61, 14.14], [-1.5, 4.57, 14.59], [-6.02, 2.45, 14.98], [-1.56, 0.37, 15.39], [-3.01, 9.11, 15.81], [-4.51, 6.99, 16.19], [-3.01, 4.95, 16.64], [-4.46, 2.87, 17.05], [-3.01, 0.8, 17.47], [-7.52, 9.59, 17.91], [-6.02, 7.46, 18.3], [-1.56, 5.38, 18.71], [-6.02, 3.3, 19.13], [-1.5, 1.18, 19.52], [-3.01, 9.97, 19.96], [-4.46, 7.89, 20.38], [-3.0, 5.81, 20.8], [-4.49, 3.76, 21.22], [-2.99, 1.65, 21.64], [-7.61, 10.42, 22.06], [-5.97, 8.4, 22.46], [-7.34, 6.15, 22.74], [-5.91, 4.08, 23.32], [-1.55, 2.11, 23.78], [-5.93, 0.0, 24.18], [-4.4, 8.76, 24.48], [-2.96, 6.62, 25.07], [-4.69, 4.66, 25.49], [-3.15, 2.6, 25.92], [-4.33, 0.26, 26.15], [-9.14, 10.01, 8.99], [1.4, 9.54, 6.95], [-9.51, 7.64, 8.21], [1.44, 5.44, 7.54], [-9.71, 3.64, 9.04], [-10.56, 1.23, 8.45], [0.04, 10.0, 9.05], [-1.38, 7.78, 9.62], [0.36, 5.5, 9.83], [-7.48, 3.65, 10.42], [0.11, 1.48, 10.64], [1.5, 10.38, 11.28], [-9.0, 8.25, 11.63], [1.45, 6.18, 12.07], [-9.03, 4.1, 12.48], [-10.53, 1.97, 12.87], [0.0, 10.77, 13.31], [-1.45, 8.69, 13.73], [0.0, 6.61, 14.14], [-7.52, 4.57, 14.59], [0.0, 2.45, 14.98], [-7.58, 0.37, 15.39], [-9.03, 9.11, 15.81], [1.5, 6.99, 16.19], [-9.03, 4.95, 16.64], [-10.48, 2.87, 17.05], [-9.03, 0.8, 17.47], [-1.5, 9.59, 17.91], [0.0, 7.46, 18.3], [-7.58, 5.38, 18.71], [0.0, 3.3, 19.13], [-7.52, 1.18, 19.52], [-9.03, 9.97, 19.96], [1.56, 7.89, 20.38], [-9.02, 5.81, 20.83], [-10.54, 3.76, 21.26], [-9.01, 1.65, 21.63], [-1.56, 10.41, 22.04], [-0.05, 8.29, 22.45], [-1.52, 6.15, 22.87], [0.01, 4.15, 23.35], [-7.43, 2.05, 23.68], [2.77, 10.76, 24.02], [1.39, 8.67, 24.6], [-9.41, 6.46, 24.17], [-10.55, 4.56, 25.45], [-9.26, 2.24, 25.56], [-10.54, 0.03, 25.89], [-1.93, 6.29, 41.08], [-3.28, 9.76, 41.08], [-7.49, 2.5, 40.09], [-0.72, 2.72, 40.09], [-2.6, 8.02, 38.87], [-4.86, 10.73, 38.85], [-3.2, 5.29, 38.18], [-2.01, 10.76, 38.18], [-8.33, 1.78, 36.69], [0.11, 3.44, 36.7], [-5.95, 3.43, 36.61], [-2.27, 1.8, 36.61], [-3.55, 5.3, 35.28], [-1.66, 10.75, 35.28], [1.16, 10.73, 34.44], [-4.11, 2.61, 34.42], [-6.93, 2.64, 33.58], [-1.29, 2.59, 33.58], [-4.5, 4.6, 32.35], [-3.61, 0.81, 32.28], [-2.2, 6.41, 31.82], [-3.12, 10.01, 31.84], [-7.15, 2.75, 30.71], [-0.96, 2.77, 30.37], [-2.96, 8.19, 29.61], [-4.89, 10.86, 29.72], [-3.92, 5.4, 28.94], [-2.11, 10.86, 28.92], [-7.9, 2.29, 27.8], [-1.09, 3.18, 27.49], [-9.45, 0.87, 41.08], [-10.8, 4.35, 41.08], [0.03, 7.91, 40.09], [-5.23, 8.13, 40.09], [-10.13, 2.61, 38.87], [-0.35, 5.32, 38.85], [-7.71, 10.7, 38.18], [-9.53, 5.34, 38.18], [-0.81, 7.19, 36.69], [-4.4, 8.86, 36.7], [1.57, 8.84, 36.61], [-6.78, 7.21, 36.61], [-8.06, 10.71, 35.28], [-9.19, 5.34, 35.28], [-6.37, 5.32, 34.44], [-8.63, 8.03, 34.42], [0.59, 8.05, 33.58], [-5.81, 8.0, 33.58], [-9.2, 9.82, 32.27], [-8.07, 6.18, 32.29], [-9.68, 0.71, 31.98], [-10.48, 4.65, 31.73], [-0.19, 7.94, 30.21], [-5.7, 8.19, 30.44], [-9.84, 2.49, 29.9], [-1.31, 5.52, 29.31], [-10.69, 0.13, 28.79], [-10.33, 5.13, 28.98], [-1.42, 7.37, 27.14], [-5.03, 8.76, 27.75]], "largest_force_eV_per_A": 0.012}, "notes_on_the_results": {"warnings": ["Alone, the slab of CuAlTe₂ has states deep in its gap, as a face that isn't fully reconstructed does. Its bare levels, the dipole and the work may therefore be far from a real surface's, and so may the line-up where the crystals hardly bond.", "The joined cell has rearranged, moving an atom of Te in NbTe₄ by 1.2 Å, and another search could end elsewhere."]}, "run_times": ["structure search with the learned potential PET-MAD and D3 (156 atoms): 439 s on 16 vCPUs (AMD EPYC).", "r²SCAN+rVV10 potentials and edges of a bulk crystal in our DFT code (8 atoms): 8 s on 16 vCPUs (AMD EPYC).", "HSE06 band edges of a bulk crystal in our DFT code (8 atoms): 17 s on 16 vCPUs (AMD EPYC).", "r²SCAN+rVV10 relaxation of a slab in our DFT code, 5 runs (60 to 156 atoms): 88 to 1,058 s each on 16 vCPUs (AMD EPYC, Intel Xeon).", "r²SCAN+rVV10 single point of a slab in our DFT code, 2 runs (156 atoms): 342 to 407 s each on 60 vCPUs (Intel Xeon).", "r²SCAN+rVV10 single point of a slab in our DFT code, 3 runs (60 to 96 atoms): 99 to 307 s each on 16 vCPUs (Intel Xeon)."]}